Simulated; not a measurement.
{"formula": "La8Sb3As3", "space_group": "C2", "property": "orbital make-up of the electronic states", "method": {"name": "r²SCAN+rVV10, with Löwdin's projections of the states", "program": "our DFT code", "known_error": "In our tests on 61 crystals, our DFT code and VASP agreed within 0.05 eV on a centre and 1 point on a share nine times in ten, but another choice of orbitals often changes a share by 10 to 60% of itself, and typically moves a centre by 0.1 eV, or by 0.3 for an early metal's d and 0.7 for a metal's p."}, "notes": ["Our DFT code projects the states on free atoms' orbitals, made orthogonal by Löwdin's method, and our own script averages over energy, so counts and shares are approximate.", "A shell's centre is the mean energy of the middle 80% of its filled states, over all its element's atoms, and its marks are the means around their 10% and 90% points. Its count includes its share of the bonds, so a formally empty shell has one too.", "Energies are from the Fermi level, and states are counted down to −12 eV, or −17 for La 5d, Sb 5s, Sb 5p, As 4s and As 4p. A shell may have gaps between its marks, so its centre is a mean and needn't be a level. Weight in a distant band can pull a mark far out, and the centre too.", "Densities of states are of both spins, and are converged to about 5%, except beside narrow peaks and in dips. Those at the Fermi level are averaged over about 0.1 eV, so beside a steep edge they take in its tail.", "The rest of the states lies in shells that aren't named, such as most elements' outer s, or in no orbital, as between the atoms. Most metals' empty p shells aren't projected on, so their neighbours' counts and shares take in part of that weight.", "The d shell of La is wide enough to take in part of the neighbours' states, so its weight in the filled states and at the Fermi level can be too high.", "The f shell of La is empty in the free atom, so its count is mixed in from other states, and its weight in the filled states and at the Fermi level depends much on the projection.", "These states are calculated without spin–orbit coupling, which would split Sb 5p."], "caution": "The crystal's structure or ground state is in some doubt; see the notes after the results.", "values": {"filled_shells": {"La 5d": {"electrons_per_atom": 2.2, "centre_eV": null, "lower_mark_eV": null, "upper_mark_eV": -0.2}, "La 4f": {"electrons_per_atom": 0.2, "centre_eV": -1.78, "lower_mark_eV": -4.3, "upper_mark_eV": -0.1}, "Sb 5s": {"electrons_per_atom": 1.5, "centre_eV": -9.3, "lower_mark_eV": -9.5, "upper_mark_eV": -9.0}, "Sb 5p": {"electrons_per_atom": 3.6, "centre_eV": -2.55, "lower_mark_eV": -3.6, "upper_mark_eV": -1.7}, "As 4s": {"electrons_per_atom": 1.5, "centre_eV": -10.58, "lower_mark_eV": -10.8, "upper_mark_eV": -10.4}, "As 4p": {"electrons_per_atom": 3.7, "centre_eV": -2.69, "lower_mark_eV": -3.6, "upper_mark_eV": -1.9}}, "states_at_the_fermi_level_per_eV_per_atom": 0.96, "mean_states_per_eV_per_atom_in_ranges_from_the_fermi_level": {"−1.5 to 0 eV": 0.3, "−0.3 to 0 eV": 0.95, "0 to 0.3 eV": 0.82, "0 to 1.5 eV": 1.05}, "shares_at_the_fermi_level_percent": {"La 5d": 80, "La 4f": 8, "Sb 5p": 3, "As 4p": 3, "the rest": 5}, "states_at_the_fermi_level_per_eV_per_atom_of_its_element": {"La 5d": 1.35, "La 4f": 0.13, "Sb 5s": 0.009, "Sb 5p": 0.14, "As 4s": 0.009, "As 4p": 0.13}}, "structure": {"cell": {"a": 13.325, "b": 9.422, "c": 9.38, "beta": 134.36}, "sites": [["La", "4c", 0.0749, 0, 0.3993], ["La", "4c", 0.0791, 0.6231, 0.271], ["La", "4c", 0.1681, 0.3811, 0.7251], ["La", "4c", 0.187, 0.2344, 0.1276], ["Sb", "2a", 0, 0.9252, 0], ["Sb", "4c", 0.2455, 0.5601, 0.1143], ["As", "2b", 0, 0.694, 0.5], ["As", "4c", 0.1224, 0.3095, 0.3682]], "relaxed_in": "r²SCAN+rVV10", "starting_structure": "a guess, made by putting other elements into another crystal's structure, and relaxing or resizing it with learned potentials"}, "ground_state": {"method": "r²SCAN+rVV10", "program": "our DFT code", "energy_above_hull_meV_per_atom": 42, "magnetic_order": "ferromagnetic", "kind_of_order_is_decided_in_this_method": false}, "notes_on_the_results": {"notes": ["Part of La 5d lies far down, among the s bands, which pull its lower mark down to −6.7 eV, and can pull its centre too, which comes out at −2.15 eV, so neither is given as a value.", "Within 1.5 eV of the Fermi level the density of states, per eV and atom and averaged over about 0.1 eV, is highest (2.46) at the upper end of that range. Unaveraged, it is under 0.002, as in a gap or a very light band, from about −1.18 to −0.88 eV.", "The remaining notes are on the crystal's structure and ground state.", "The magnetic order is undecided, since the lowest states are too close to rank with confidence. DFT often gives a metal weak moments that the real one lacks, so this one's may not be real."]}, "run_times": {"this_property": ["Our DFT code, r²SCAN+rVV10 single point with density of states (14 atoms, 6×6×6 k-mesh, 10×10×10 k-mesh for the density of states, spin-polarised): 13 min on 16 vCPUs (AMD EPYC)."]}}